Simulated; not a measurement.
{"formula": "AgAuS2", "space_group": "P2_1/c", "property": "band gap", "method": {"name": "HSE06, without phonons or spin–orbit coupling, but for the values that name the coupling", "program": "dft", "known_error": "In our tests on 80 compounds of Cu or Ag, HSE06 missed the measured gap by 0.35 eV on average, and was usually too narrow."}, "notes": ["HSE06's band edges were sought on its k-mesh, at points where the ground state's bands lie at or near their edges, and where its own levels pointed to a narrower gap. So a place that symmetry doesn't fix is usually taken from those bands, and is only rough.", "The change that spin–orbit coupling makes to the gap is from HSE06 made self-consistent with it.", "Coordinates of k are in the reciprocal axes of the conventional cell."], "structure": {"cell": {"a": 6.17, "b": 8.838, "c": 6.444, "beta": 109.27}, "sites": [["Ag", "4e", 0.2166, 0.1134, -0.0016], ["Au", "4e", 0.2803, 0.6333, 0.979], ["S", "4e", 0.0589, 0.6955, 0.2105], ["S", "4e", 0.4965, 0.0467, 0.7359]], "relaxed_in": "r²SCAN", "starting_structure": "a guess, made by putting other elements into another crystal's structure, and relaxing or resizing it with learned potentials"}, "values": {"band_gap_eV": 0.85, "gap_type": "indirect", "valence_top_at": "near k = (0.11, 0, −0.11)", "conduction_bottom_at": "near k = (0.04, 0, −0.44)", "least_direct_gap_eV": 1.39, "least_direct_gap_at": "near k = (0.33, 0.03, −0.37)", "band_gap_with_spin_orbit_eV": 0.89, "least_direct_gap_with_spin_orbit_eV": 1.42}, "ground_state": {"method": "r²SCAN", "program": "dft", "energy_above_hull_meV_per_atom": 0, "band_gap_eV": 0.31, "band_gap_with_spin_orbit_eV": 0.35, "magnetic_order": "none"}, "run_times": {"this_property": ["HSE06 single point with band energies, 2 runs (16 atoms): 16 s (12 k-points, bands at 3 k-points) and 38 s (48 k-points, bands at 7 k-points) on 16 vCPUs (AMD EPYC).", "HSE06 single point (16 atoms, 48 k-points): 37 s on 16 vCPUs (AMD EPYC).", "HSE06+SOC single point with band energies (16 atoms, 12 k-points, bands at 3 k-points): 55 s on 32 vCPUs (AMD EPYC).", "Together these used 54 vCPU-minutes."]}}